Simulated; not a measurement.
{"material": "Imm2 Cu₂SnTe₃(010) on Ia-3 Lu₂O₃(110)", "family": "metals on semiconductors and insulators", "design": {"substrate": "Lu2O3", "film": "Cu2SnTe3", "fit": 1}, "method": "One abrupt interface between two stoichiometric slabs in vacuum, at 0 K, with the film strained to the substrate. Indices are on the axes of each space group's standard setting. Each crystal was relaxed beforehand in r²SCAN+rVV10 in VASP. The learned potential PET-MAD ranked its faces and endings, and with D3 chose the arrangement, and but for magnetic metals and some other magnets set the film's thinning and inner displacements and each slab's far face, which DFT holds as they are. r²SCAN+rVV10 in our DFT code (PAW, 480 eV, dipole correction) relaxed up to 6 Å on each side of the interface, and the same atoms of each slab alone, for up to three pairs of endings. The values are those of the pair with the highest work of separation less the cost of its two cuts, which is the potential's less what the bare slabs gain in DFT. Band edges are those of the unstrained bulk crystals in HSE06, plus any spin–orbit shift from r²SCAN in VASP, lined up by the atoms' potentials in each slab's middle, and followed to the interface along any field there.", "check_against_measurements": {"summary": "The barriers were compared with published measurements on 249 pairs, whatever face was measured and with a pair's two barriers related by its measured gap, and were 0.45 eV off for electrons and 0.53 for holes (root mean square), with the largest misses on wide gaps. Their differences between two substrates under one metal beat predicting none, though for electrons only narrowly without the gaps of over 5 eV, but those between two metals on one substrate didn't: they were 0.44 eV off against 0.38, though 70% of those measured at 0.2 eV or more had the right sign. The works were compared with those of 62 pairs, mostly from liquid drops on ceramics or glass and then raised by 28% (the median by which the solid metals' calculated surface energies exceed their liquids' measured surface tensions), and were 0.76 J/m² too high on average, most of all on nitrides, SiC and diamond, and their differences were worse than predicting none (1.04 against 0.54 J/m²). The dipole is unchecked. Where two metals' barriers were calculated to differ by 0.65 eV or more, the measured difference was typically a third of that, so a ranking of metals is the calculation's, and may not hold in real contacts. The 25 electron barriers that were calculated at 0.6 eV or less, with 1.5 eV or more for holes, were 0.5 eV too low on average. About a fifth of the library was added after this comparison: most of its magnets, ordered alloys and semimetals, every crystal of over 24 atoms, and those with Pr, Nd or a noble gas. Eleven electron barriers with those metals, seven of them Cr's, were then 0.77 eV off, or 0.43 without Cr on BN, which was 2.2 eV too low. Three more were stopped unfinished.", "properties": {"electron barrier": {"bar": "missed, with an error in a change of substrate of 0.63 eV, against a bar of 0.40 and 1.31 for predicting no change", "least_change_taken_as_resolved": "0.65 eV"}, "hole barrier": {"bar": "missed, with an error in a change of substrate of 0.80 eV, against a bar of 0.40 and 1.71 for predicting no change", "least_change_taken_as_resolved": "0.8 eV"}}, "failed": {"a barrier's change between two metals on one substrate": "an error of 0.44 eV, against a bar of 0.40 and 0.38 for predicting no change", "work of separation": "an error in a change of 1.04 J/m², against a bar of 0.45 and 0.54 for predicting no change"}}, "warnings": ["The 4f electrons of Lu are held in the core, as for a trivalent atom, by pslibrary's PAW files with an added f projector that was set by agreement with VASP.", "Only those faces of Lu₂O₃ that have small cells were tried, so it may have one of lower energy.", "Nothing tests how far the two crystals would react in time, or whether this interface could be grown. Other faces, endings or oxygen contents can give very different values."], "caution": "Some of these results are doubtful; see the notes after them.", "substrate": {"formula": "Lu2O3", "space_group": "Ia-3", "face": "(110)", "cells_in_the_ending": 1, "outer_planes_before_relaxing": "Lu₃O₃, LuO₃ at 0.4 Å, LuO₃ at 1.8 Å, Lu₃O₂ at 2.2 Å", "on_the_relaxed_bare_face": "each element's outermost atom lies at a depth of 0.0 Å for O and 0.1 Å for Lu", "hse06_gap_eV": 5.72, "r2scan_rvv10_gap_without_spin_orbit_coupling_eV": 4.64, "spin_orbit_coupling_included": true, "bare_ionisation_energy_eV": 6.01, "bare_electron_affinity_eV": 0.29}, "film": {"formula": "Cu2SnTe3", "space_group": "Imm2", "face": "(010)", "cells_in_the_ending": 1, "outer_planes_before_relaxing": "CuTe, SnTe at 2.3 Å", "on_the_relaxed_bare_face": "each element's outermost atom lies at a depth of 0.0 Å for Te, 0.8 Å for Cu and 2.5 Å for Sn", "note": "The lattice lengths are the unstrained crystal's, and the bare levels the strained film's.", "bare_work_function_eV": 4.32}, "fit": "6 cells of Cu₂SnTe₃(010) on 2 of Lu₂O₃(110), with [20-1] along [001], in 148.3 Å² and 272 atoms; the film is strained by −2.1% and −3.9% in the plane and +2.7% along its normal", "values": {"electron_barrier_eV": 3.12, "hole_barrier_eV": 2.6, "work_of_separation_J_per_m2": 0.54, "shortest_distance_across_A": 1.95, "interface_dipole_eV": 0.92}, "standard_errors": {}, "definitions": {"electron_barrier_eV": "The substrate's conduction edge less the Fermi level.", "hole_barrier_eV": "The Fermi level less the substrate's valence edge.", "work_of_separation_J_per_m2": "The energy to part the interface into two relaxed slabs, with the film still strained.", "shortest_distance_across_A": "The shortest distance between an atom of the substrate and one of the film.", "interface_dipole_eV": "How far joining raises the film's levels against the substrate's, from where a common vacuum level puts them."}, "search": ["the learned potential PET-MAD, with D3's dispersion, relaxed 64 placings of 2 pairs of endings, and has a work of separation of 0.59 J/m² for this one", "Lu₂O₃ ends, before relaxing and in one cell of its face, in Lu₃O₃, LuO₃ at 0.4 Å, LuO₃ at 1.8 Å, Lu₃O₂ at 2.2 Å", "Cu₂SnTe₃ ends, before relaxing and in one cell of its face, in CuTe, SnTe at 2.3 Å"], "other_endings": ["in the same DFT with Lu₂O₃ ending in LuO₃, Lu₃O₂ at 0.4 Å, O at 0.6 Å, Lu₃O₃ at 2.0 Å, which ranks 0.03 J/m² behind: electron barrier 2.99 eV, hole barrier 2.72 eV, dipole +0.83 eV and work of separation 0.51 J/m², with a bare ionisation energy of 6.22 eV for Lu₂O₃ and Cu–O nearest across (its joined cell's furthest atom, of Cu, moved 1.07 Å)"], "bonding": "shortest distance across 1.95 Å (Cu–O, the film's atom first); contacts within 1.17 times their covalent radii and 0.7 Å of both atoms' shortest: Cu–O 1.3 per nm² at 1.95–1.97 Å, Te–Lu 6.7 per nm² at 3.07–3.76 Å, Cu–Lu 1.3 per nm² at 3.22–3.66 Å", "structure": {"cell_A": [[5.912, 8.36, 0.0], [-11.824, 8.36, 0.0], [0.0, 0.0, 44.8]], "symbols": "O Lu O O Lu Lu O O Lu O Lu O O O Lu Lu O O O Lu O Lu O O Lu Lu O O Lu O Lu O O O Lu Lu O O O Lu O Lu O O Lu Lu O O Lu O Lu O O O Lu Lu O O O Lu O Lu O O Lu Lu O O Lu O Lu O O O Lu Lu O O O Lu O Lu O O Lu Lu O O Lu O Lu O O O Lu Lu O O O Lu O Lu O O Lu Lu O O Lu O Lu O O O Lu Lu O O O Lu O Lu O O Lu Lu O O Lu O Lu O O O Lu Lu O O O Lu O Lu O O Lu Lu O O Lu O Lu O O O Lu Lu O O O Lu O Lu O O Lu Lu O O Lu O Lu O O O Lu Lu O O O Lu O Lu O O Lu Lu O O Lu O Lu O O O Lu Lu O O O Lu Te Cu Sn Te Cu Te Te Cu Sn Te Cu Te Te Cu Sn Te Cu Te Te Cu Sn Te Cu Te Te Cu Sn Te Cu Te Te Cu Sn Te Cu Te Te Cu Sn Te Cu Te Te Cu Sn Te Cu Te Te Cu Sn Te Cu Te Te Cu Sn Te Cu Te Te Cu Sn Te Cu Te Te Cu Sn Te Cu Te", "substrate_atoms": 200, "positions_from_the_learned_potential_A": [[0.83, 4.13, 7.0], [-7.64, 8.57, 7.23], [-8.11, 10.65, 7.08], [-5.39, 14.08, 7.22], [1.49, 2.15, 7.41], [4.46, 6.32, 7.44], [2.37, 6.75, 7.24], [-3.62, 10.23, 7.59], [-1.2, 4.03, 7.58], [-9.64, 8.37, 7.62], [1.67, 5.17, 8.67], [5.08, 7.59, 8.95], [-6.75, 9.13, 9.01], [-7.91, 13.41, 8.98], [-7.57, 11.25, 9.09], [-1.66, 7.02, 9.0], [-5.45, 11.64, 9.25], [2.0, 3.0, 9.28], [-0.44, 5.22, 9.24], [-4.6, 9.59, 9.35], [-0.72, 8.26, 10.6], [4.23, 6.41, 10.73], [1.97, 6.21, 10.68], [-0.43, 2.23, 10.88], [-4.42, 12.55, 10.95], [-7.4, 8.36, 10.96], [-5.46, 14.49, 11.02], [-7.89, 10.52, 11.18], [-10.14, 10.32, 11.17], [-5.19, 8.43, 11.29], [-1.28, 7.18, 12.53], [-5.46, 11.49, 12.61], [-7.9, 13.77, 12.62], [-0.45, 5.08, 12.69], [1.67, 5.5, 12.77], [-4.24, 9.68, 12.77], [1.98, 3.36, 12.85], [0.83, 7.59, 12.93], [-10.99, 9.13, 12.94], [-7.59, 11.63, 13.01], [3.79, 8.36, 14.26], [-4.63, 12.68, 14.34], [-2.25, 6.5, 14.35], [-8.16, 10.13, 14.5], [4.43, 6.27, 14.58], [1.48, 2.09, 14.58], [-0.7, 2.41, 14.67], [2.25, 6.04, 14.82], [1.67, 8.22, 14.82], [-6.74, 12.55, 14.9], [-4.24, 9.27, 16.15], [2.12, 3.41, 16.23], [-0.83, 4.95, 16.24], [-10.85, 9.18, 16.31], [-1.67, 7.04, 16.39], [-7.59, 11.22, 16.39], [0.45, 7.46, 16.47], [4.94, 7.13, 16.55], [-6.36, 9.41, 16.56], [1.28, 5.36, 16.63], [-6.62, 12.45, 17.88], [1.28, 2.23, 17.96], [-3.93, 10.41, 17.97], [2.51, 6.41, 18.12], [-7.39, 8.36, 18.2], [-1.48, 4.18, 18.2], [-8.42, 10.31, 18.29], [-1.98, 6.31, 18.44], [-7.19, 14.49, 18.44], [0.7, 4.27, 18.52], [-7.19, 11.38, 19.8], [0.43, 7.3, 19.85], [-10.83, 9.57, 19.88], [-6.35, 9.27, 19.92], [-4.24, 9.71, 20.06], [1.69, 5.49, 20.03], [4.95, 7.55, 20.08], [-5.07, 11.82, 20.25], [-8.03, 13.34, 20.17], [-1.7, 7.46, 20.25], [0.94, 4.11, 21.56], [-7.55, 8.46, 21.57], [-8.17, 10.65, 21.58], [-5.23, 14.32, 21.8], [-10.34, 10.38, 21.89], [4.4, 6.36, 21.93], [2.22, 6.56, 21.94], [-3.73, 10.22, 22.17], [-1.26, 4.07, 22.15], [-9.66, 8.32, 22.22], [1.74, 4.97, 23.37], [5.13, 7.69, 23.54], [-6.6, 9.16, 23.33], [-7.87, 13.15, 23.26], [-7.56, 11.1, 23.59], [-1.68, 6.99, 23.56], [-5.39, 11.53, 24.05], [-9.75, 11.11, 23.89], [-0.29, 5.43, 23.72], [-4.66, 9.43, 23.9], [-2.13, 12.49, 7.0], [1.23, 8.57, 7.23], [0.76, 10.65, 7.08], [-2.43, 5.72, 7.22], [-1.47, 10.51, 7.41], [-4.41, 6.32, 7.44], [-6.49, 6.75, 7.24], [-0.66, 1.87, 7.59], [-4.16, 12.39, 7.58], [-0.77, 8.37, 7.62], [-7.2, 5.17, 8.67], [-3.79, 7.59, 8.95], [2.12, 9.13, 9.01], [-4.96, 5.05, 8.98], [1.3, 11.25, 9.09], [-4.62, 15.38, 9.0], [-2.5, 3.28, 9.25], [-0.96, 11.36, 9.28], [-3.39, 13.58, 9.24], [-1.64, 1.23, 9.35], [-9.59, 8.26, 10.6], [-4.64, 6.41, 10.73], [-6.9, 6.21, 10.68], [-3.39, 10.59, 10.88], [-1.47, 4.19, 10.95], [1.47, 8.36, 10.96], [-2.51, 6.13, 11.02], [0.98, 10.52, 11.18], [-1.27, 10.32, 11.17], [3.67, 8.43, 11.29], [-4.24, 15.54, 12.53], [-2.51, 3.13, 12.61], [-4.94, 5.41, 12.62], [-3.4, 13.44, 12.69], [-7.19, 5.5, 12.77], [-1.28, 1.32, 12.77], [-0.97, 11.72, 12.85], [-8.04, 7.59, 12.93], [-2.12, 9.13, 12.94], [-4.63, 3.27, 13.01], [-5.08, 8.36, 14.26], [-1.67, 4.32, 14.34], [-5.21, 14.86, 14.35], [0.7, 10.13, 14.5], [-4.43, 6.27, 14.58], [-1.48, 10.45, 14.58], [-3.66, 10.77, 14.67], [-6.62, 6.04, 14.82], [-7.19, 8.22, 14.82], [-3.79, 4.18, 14.9], [-1.28, 0.91, 16.15], [-0.83, 11.77, 16.23], [-3.79, 13.31, 16.24], [-1.98, 9.18, 16.31], [-4.63, 15.4, 16.39], [1.28, 11.22, 16.39], [-8.42, 7.46, 16.47], [-3.93, 7.13, 16.55], [2.51, 9.41, 16.56], [-7.59, 5.36, 16.63], [-3.66, 4.09, 17.88], [-1.67, 10.59, 17.96], [-0.97, 2.05, 17.97], [-6.36, 6.41, 18.12], [1.48, 8.36, 18.2], [-4.43, 12.54, 18.2], [0.45, 10.31, 18.29], [-4.94, 14.68, 18.44], [-4.24, 6.13, 18.44], [-2.25, 12.63, 18.52], [-4.23, 3.0, 19.8], [-8.43, 7.29, 19.84], [-1.99, 9.6, 19.89], [2.52, 9.25, 19.95], [-1.28, 1.34, 20.03], [-7.19, 5.47, 20.04], [-3.94, 7.56, 20.08], [-2.09, 3.44, 20.2], [-5.08, 4.95, 20.17], [-4.64, 15.79, 20.25], [-2.15, 12.51, 21.55], [1.28, 8.48, 21.62], [0.66, 10.65, 21.56], [-2.24, 5.96, 21.76], [-1.51, 10.43, 21.94], [-4.47, 6.27, 21.93], [-6.65, 6.55, 21.91], [-0.7, 1.83, 22.1], [-4.26, 12.41, 22.27], [-0.83, 8.34, 22.24], [-1.27, 13.36, 23.4], [-3.71, 7.61, 23.45], [2.18, 9.12, 23.44], [-5.02, 4.93, 23.44], [1.24, 11.24, 23.57], [-4.67, 15.41, 23.56], [-2.54, 3.23, 23.56], [-0.96, 11.28, 23.81], [-3.34, 13.77, 23.72], [4.13, 9.57, 23.82], [-9.21, 9.51, 37.8], [3.0, 6.35, 37.02], [-9.59, 10.6, 35.31], [-0.37, 3.33, 35.2], [-0.79, 4.51, 32.99], [-9.13, 9.31, 32.87], [-0.17, 2.97, 31.08], [-9.57, 10.69, 30.69], [3.26, 5.66, 28.65], [-9.31, 9.84, 28.22], [2.05, 3.08, 25.9], [-8.05, 13.32, 26.04], [-3.29, 5.33, 37.8], [-2.91, 10.53, 37.02], [-3.68, 6.42, 35.31], [-6.28, 7.51, 35.2], [-6.7, 8.69, 32.99], [-3.22, 5.13, 32.87], [-6.23, 7.33, 30.89], [-3.81, 6.62, 30.91], [-2.83, 9.99, 28.64], [-3.3, 5.44, 28.7], [-3.61, 7.1, 26.84], [-2.19, 9.03, 26.09], [4.59, 8.12, 37.8], [-0.94, 4.96, 37.02], [4.2, 9.21, 35.31], [1.6, 10.3, 35.2], [1.18, 11.48, 32.99], [4.66, 7.91, 32.87], [1.68, 10.0, 31.0], [4.12, 9.44, 30.96], [-0.77, 4.23, 28.73], [4.56, 8.16, 28.82], [-1.76, 1.4, 26.96], [-0.44, 3.36, 26.16], [-1.32, 12.3, 37.8], [-6.86, 9.14, 37.02], [-1.71, 13.39, 35.31], [-4.31, 14.48, 35.2], [-4.73, 15.66, 32.99], [-1.25, 12.09, 32.87], [-4.2, 14.17, 31.0], [-1.75, 13.61, 30.91], [-6.75, 8.66, 28.46], [-1.3, 12.37, 28.71], [-7.66, 5.61, 26.86], [-6.0, 7.3, 26.14], [0.65, 6.72, 37.8], [-4.89, 3.57, 37.02], [0.26, 7.81, 35.31], [-2.34, 8.9, 35.2], [-2.76, 10.09, 32.99], [0.72, 6.52, 32.87], [-2.27, 8.61, 30.99], [0.16, 8.0, 30.9], [1.29, 11.32, 28.61], [0.61, 6.67, 28.76], [0.01, 8.13, 26.85], [1.73, 9.86, 26.3], [-5.26, 10.9, 37.8], [-10.8, 7.75, 37.02], [-5.65, 11.99, 35.31], [-8.25, 13.08, 35.2], [3.16, 5.91, 32.99], [-5.19, 10.7, 32.87], [-8.1, 12.73, 31.03], [-5.67, 12.11, 30.7], [-4.6, 15.68, 28.72], [-5.39, 11.14, 28.26], [-5.63, 12.25, 25.86], [-4.16, 14.31, 26.39]], "relaxed_positions_A": [[0.83, 4.13, 7.0], [-7.64, 8.57, 7.23], [-8.11, 10.65, 7.08], [-5.39, 14.08, 7.22], [1.49, 2.15, 7.41], [4.46, 6.32, 7.44], [2.37, 6.75, 7.24], [-3.62, 10.23, 7.59], [-1.2, 4.03, 7.58], [-9.64, 8.37, 7.62], [1.67, 5.17, 8.67], [5.08, 7.59, 8.95], [-6.75, 9.13, 9.01], [-7.91, 13.41, 8.98], [-7.57, 11.25, 9.09], [-1.66, 7.02, 9.0], [-5.45, 11.64, 9.25], [2.0, 3.0, 9.28], [-0.44, 5.22, 9.24], [-4.6, 9.59, 9.35], [-0.72, 8.26, 10.6], [4.23, 6.41, 10.73], [1.97, 6.21, 10.68], [-0.43, 2.23, 10.88], [-4.42, 12.55, 10.95], [-7.4, 8.36, 10.96], [-5.46, 14.49, 11.02], [-7.89, 10.52, 11.18], [-10.14, 10.32, 11.17], [-5.19, 8.43, 11.29], [-1.28, 7.18, 12.53], [-5.46, 11.49, 12.61], [-7.9, 13.77, 12.62], [-0.45, 5.08, 12.69], [1.67, 5.5, 12.77], [-4.24, 9.68, 12.77], [1.98, 3.36, 12.85], [0.83, 7.59, 12.93], [-10.99, 9.13, 12.94], [-7.59, 11.63, 13.01], [3.79, 8.36, 14.26], [-4.63, 12.68, 14.34], [-2.25, 6.5, 14.35], [-8.16, 10.13, 14.5], [4.43, 6.27, 14.58], [1.48, 2.09, 14.58], [-0.7, 2.41, 14.67], [2.25, 6.04, 14.82], [1.67, 8.22, 14.82], [-6.74, 12.55, 14.9], [-4.24, 9.27, 16.15], [2.12, 3.41, 16.23], [-0.83, 4.95, 16.24], [-10.85, 9.18, 16.31], [-1.67, 7.04, 16.39], [-7.59, 11.22, 16.39], [0.45, 7.46, 16.47], [4.94, 7.13, 16.55], [-6.36, 9.41, 16.56], [1.28, 5.36, 16.63], [-6.62, 12.45, 17.88], [1.28, 2.23, 17.96], [-3.93, 10.41, 17.97], [2.51, 6.41, 18.12], [-7.39, 8.36, 18.2], [-1.48, 4.18, 18.2], [-8.42, 10.31, 18.29], [-1.98, 6.31, 18.44], [-7.19, 14.49, 18.44], [0.7, 4.27, 18.52], [-7.18, 11.38, 19.76], [0.44, 7.31, 19.84], [-10.84, 9.56, 19.85], [-6.35, 9.27, 19.9], [-4.24, 9.71, 20.02], [1.7, 5.5, 19.99], [4.95, 7.55, 20.08], [-5.07, 11.81, 20.22], [-8.02, 13.33, 20.16], [-1.7, 7.47, 20.22], [0.93, 4.12, 21.51], [-7.56, 8.47, 21.54], [-8.18, 10.65, 21.53], [-5.22, 14.32, 21.76], [-10.34, 10.4, 21.81], [4.41, 6.33, 21.87], [2.24, 6.58, 21.89], [-3.71, 10.24, 22.11], [-1.26, 4.06, 22.1], [-9.67, 8.35, 22.17], [1.72, 5.01, 23.26], [5.13, 7.69, 23.45], [-6.6, 9.2, 23.28], [-7.9, 13.18, 23.27], [-7.58, 11.12, 23.5], [-1.69, 6.99, 23.47], [-5.39, 11.56, 23.94], [-9.75, 11.15, 23.79], [-0.3, 5.44, 23.64], [-4.66, 9.46, 23.8], [-2.13, 12.49, 7.0], [1.23, 8.57, 7.23], [0.76, 10.65, 7.08], [-2.43, 5.72, 7.22], [-1.47, 10.51, 7.41], [-4.41, 6.32, 7.44], [-6.49, 6.75, 7.24], [-0.66, 1.87, 7.59], [-4.16, 12.39, 7.58], [-0.77, 8.37, 7.62], [-7.2, 5.17, 8.67], [-3.79, 7.59, 8.95], [2.12, 9.13, 9.01], [-4.96, 5.05, 8.98], [1.3, 11.25, 9.09], [-4.62, 15.38, 9.0], [-2.5, 3.28, 9.25], [-0.96, 11.36, 9.28], [-3.39, 13.58, 9.24], [-1.64, 1.23, 9.35], [-9.59, 8.26, 10.6], [-4.64, 6.41, 10.73], [-6.9, 6.21, 10.68], [-3.39, 10.59, 10.88], [-1.47, 4.19, 10.95], [1.47, 8.36, 10.96], [-2.51, 6.13, 11.02], [0.98, 10.52, 11.18], [-1.27, 10.32, 11.17], [3.67, 8.43, 11.29], [-4.24, 15.54, 12.53], [-2.51, 3.13, 12.61], [-4.94, 5.41, 12.62], [-3.4, 13.44, 12.69], [-7.19, 5.5, 12.77], [-1.28, 1.32, 12.77], [-0.97, 11.72, 12.85], [-8.04, 7.59, 12.93], [-2.12, 9.13, 12.94], [-4.63, 3.27, 13.01], [-5.08, 8.36, 14.26], [-1.67, 4.32, 14.34], [-5.21, 14.86, 14.35], [0.7, 10.13, 14.5], [-4.43, 6.27, 14.58], [-1.48, 10.45, 14.58], [-3.66, 10.77, 14.67], [-6.62, 6.04, 14.82], [-7.19, 8.22, 14.82], [-3.79, 4.18, 14.9], [-1.28, 0.91, 16.15], [-0.83, 11.77, 16.23], [-3.79, 13.31, 16.24], [-1.98, 9.18, 16.31], [-4.63, 15.4, 16.39], [1.28, 11.22, 16.39], [-8.42, 7.46, 16.47], [-3.93, 7.13, 16.55], [2.51, 9.41, 16.56], [-7.59, 5.36, 16.63], [-3.66, 4.09, 17.88], [-1.67, 10.59, 17.96], [-0.97, 2.05, 17.97], [-6.36, 6.41, 18.12], [1.48, 8.36, 18.2], [-4.43, 12.54, 18.2], [0.45, 10.31, 18.29], [-4.94, 14.68, 18.44], [-4.24, 6.13, 18.44], [-2.25, 12.63, 18.52], [-4.23, 3.0, 19.77], [-8.43, 7.3, 19.83], [-2.0, 9.59, 19.87], [2.52, 9.26, 19.93], [-1.28, 1.33, 20.0], [-7.18, 5.49, 20.0], [-3.93, 7.56, 20.07], [-2.1, 3.43, 20.17], [-5.07, 4.95, 20.16], [-4.64, 15.8, 20.22], [-2.13, 12.52, 21.52], [1.27, 8.48, 21.57], [0.66, 10.64, 21.51], [-2.26, 5.96, 21.72], [-1.49, 10.44, 21.88], [-4.48, 6.28, 21.88], [-6.64, 6.57, 21.87], [-0.68, 1.86, 22.04], [-4.24, 12.41, 22.2], [-0.85, 8.35, 22.18], [-1.26, 13.35, 23.32], [-3.71, 7.63, 23.41], [2.16, 9.14, 23.38], [-5.02, 4.93, 23.37], [1.25, 11.26, 23.49], [-4.67, 15.42, 23.48], [-2.52, 3.21, 23.51], [-0.93, 11.29, 23.73], [-3.33, 13.79, 23.69], [4.12, 9.56, 23.72], [-9.2, 9.51, 37.79], [3.01, 6.35, 37.01], [-9.58, 10.6, 35.3], [-0.36, 3.33, 35.19], [-0.78, 4.51, 32.98], [-9.12, 9.31, 32.86], [-0.17, 2.98, 31.07], [-9.57, 10.69, 30.71], [3.27, 5.62, 28.59], [-9.28, 9.71, 28.35], [2.01, 3.21, 25.71], [-8.05, 13.36, 25.94], [-3.28, 5.33, 37.79], [-2.91, 10.54, 37.01], [-3.67, 6.42, 35.3], [-6.27, 7.51, 35.19], [-6.69, 8.69, 32.98], [-3.21, 5.13, 32.86], [-6.2, 7.3, 30.92], [-3.78, 6.63, 30.89], [-2.82, 10.0, 28.64], [-3.29, 5.41, 28.71], [-3.72, 7.01, 26.85], [-2.26, 8.91, 26.13], [4.6, 8.12, 37.79], [-0.94, 4.96, 37.01], [4.21, 9.21, 35.3], [1.61, 10.3, 35.19], [1.19, 11.48, 32.98], [4.67, 7.91, 32.86], [1.71, 10.0, 31.01], [4.14, 9.44, 30.94], [-0.72, 4.25, 28.7], [4.58, 8.14, 28.81], [-1.75, 1.36, 26.94], [-0.45, 3.33, 26.14], [-1.31, 12.3, 37.79], [-6.85, 9.14, 37.01], [-1.7, 13.39, 35.3], [-4.3, 14.48, 35.19], [-4.72, 15.66, 32.98], [-1.24, 12.09, 32.86], [-4.21, 14.15, 31.01], [-1.76, 13.63, 30.92], [-6.7, 8.6, 28.49], [-1.29, 12.37, 28.76], [-7.64, 5.57, 26.9], [-6.07, 7.31, 26.08], [0.66, 6.72, 37.79], [-4.88, 3.57, 37.01], [0.27, 7.81, 35.3], [-2.33, 8.9, 35.19], [-2.75, 10.09, 32.98], [0.73, 6.52, 32.86], [-2.25, 8.61, 30.98], [0.19, 8.01, 30.88], [1.3, 11.27, 28.6], [0.64, 6.7, 28.74], [0.03, 8.21, 26.88], [1.75, 9.89, 26.23], [-5.26, 10.91, 37.79], [-10.79, 7.75, 37.01], [-5.64, 11.99, 35.3], [-8.24, 13.08, 35.19], [3.16, 5.91, 32.98], [-5.18, 10.7, 32.86], [-8.12, 12.74, 31.02], [-5.69, 12.11, 30.68], [-4.62, 15.53, 28.66], [-5.4, 11.12, 28.27], [-5.66, 12.27, 25.73], [-4.11, 14.25, 26.27]], "largest_force_eV_per_A": 0.012}, "notes_on_the_results": {"known_limit": "Against measurements of liquid metals on crystals with a gap, this method's works of separation did worse than predicting no change. They are those of ideal, clean faces, and can be many times the measured ones, above all on diamond, SiC and nitrides. Where our DFT code holds a lanthanide's 4f shell in the core, it uses pslibrary's PAW files with an added f projector. That projector was set by agreement with VASP, so a repeat in VASP isn't wholly independent. ", "warnings": ["Cu₂SnTe₃ has few states at its Fermi level, which its faces, strain or doping can therefore move, and it's calculated without spin–orbit coupling."]}, "run_times": ["structure search with the learned potential PET-MAD and D3 (272 atoms): 753 s on 16 vCPUs (AMD EPYC).", "r²SCAN+rVV10 potentials and edges of a bulk crystal in our DFT code (40 atoms): 13 s on 16 vCPUs (AMD EPYC).", "HSE06 band edges of a bulk crystal in our DFT code (40 atoms): 102 s on 60 vCPUs (AMD EPYC).", "r²SCAN+rVV10 relaxation of a slab in our DFT code, 4 runs (272 atoms): 3,701 to 10,324 s each on 60 vCPUs (AMD EPYC, Intel Xeon).", "r²SCAN+rVV10 single point of a slab in our DFT code, 4 runs (200 to 272 atoms): 523 to 12,021 s each on 60 vCPUs (AMD EPYC, Intel Xeon).", "r²SCAN+rVV10 relaxation of a slab in our DFT code, 2 runs (200 atoms): 2,109 to 3,213 s each on 16 vCPUs (AMD EPYC, Intel Xeon).", "r²SCAN+rVV10 relaxation of a slab in our DFT code (72 atoms): 101 s on 16 vCPUs (AMD EPYC).", "r²SCAN+rVV10 single point of a slab in our DFT code (72 atoms): 195 s on 16 vCPUs (AMD EPYC)."]}